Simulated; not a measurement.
{"formula": "V12AlSb3", "space_group": "Pmmm", "property": "orbital make-up of the electronic states", "method": {"name": "r²SCAN, with Löwdin's projections of the states", "program": "our DFT code", "known_error": "In our tests on 61 crystals, our DFT code and VASP agreed within 0.05 eV on a centre and 1 point on a share nine times in ten, but another choice of orbitals often changes a share by 10 to 60% of itself, and typically moves a centre by 0.1 eV, or by 0.3 for an early metal's d and 0.7 for a metal's p."}, "notes": ["Our DFT code projects the states on free atoms' orbitals, made orthogonal by Löwdin's method, and our own script averages over energy, so counts and shares are approximate.", "A shell's centre is the mean energy of the middle 80% of its filled states, over all its element's atoms, and its marks are the means around their 10% and 90% points. Its count includes its share of the bonds, so a formally empty shell has one too.", "Energies are from the Fermi level, and states are counted down to −17 eV. A shell may have gaps between its marks, so its centre is a mean and needn't be a level. Weight in a distant band can pull a mark far out, and the centre too.", "Densities of states are of both spins, and are converged to about 5%, except beside narrow peaks and in dips. Those at the Fermi level are averaged over about 0.1 eV, so beside a steep edge they take in its tail.", "The rest of the states lies in shells that aren't named, such as most elements' outer s, or in no orbital, as between the atoms. Most metals' empty p shells aren't projected on, so their neighbours' counts and shares take in part of that weight.", "These states are calculated without spin–orbit coupling, which would split Sb 5p."], "caution": "The crystal's structure or ground state is in some doubt; see the notes after the results.", "structure": {"cell": {"a": 4.89, "b": 4.894, "c": 9.712}, "sites": [["V", "2i", 0.2669, 0, 0], ["V", "2j", 0.2511, 0, 0.5], ["V", "2r", 0, 0.5, 0.1191], ["V", "2r", 0, 0.5, 0.3745], ["V", "4v", 0.5, 0.2542, 0.2441], ["Al", "1f", 0.5, 0.5, 0], ["Sb", "1h", 0.5, 0.5, 0.5], ["Sb", "2q", 0, 0, 0.2488]], "relaxed_in": "r²SCAN", "starting_structure": "a guess, made by putting other elements into another crystal's structure, and relaxing or resizing it with learned potentials"}, "values": {"filled_shells": {"V 3d": {"electrons_per_atom": 4.1, "centre_eV": -1.38, "lower_mark_eV": -3.7, "upper_mark_eV": -0.2}, "Al 3p": {"electrons_per_atom": 2.6, "centre_eV": -2.43, "lower_mark_eV": -4.8, "upper_mark_eV": -0.8}, "Sb 5s": {"electrons_per_atom": 1.4, "centre_eV": -10.88, "lower_mark_eV": -11.4, "upper_mark_eV": -8.4}, "Sb 5p": {"electrons_per_atom": 3.7, "centre_eV": -4.39, "lower_mark_eV": -5.9, "upper_mark_eV": -2.1}}, "states_at_the_fermi_level_per_eV_per_atom": 0.88, "mean_states_per_eV_per_atom_in_ranges_from_the_fermi_level": {"−1.5 to 0 eV": 1.28, "−0.3 to 0 eV": 1.41, "0 to 0.3 eV": 0.56, "0 to 1.5 eV": 0.67}, "shares_at_the_fermi_level_percent": {"V 3d": 91, "Al 3p": 1, "Sb 5p": 1, "the rest": 6}, "states_at_the_fermi_level_per_eV_per_atom_of_its_element": {"V 3d": 1.07, "Al 3p": 0.19, "Sb 5s": 0.007, "Sb 5p": 0.056}}, "ground_state": {"method": "r²SCAN", "program": "our DFT code", "energy_above_hull_meV_per_atom": 31, "magnetic_order": "ferromagnetic", "kind_of_order_is_decided_in_this_method": false}, "notes_on_the_results": {"notes": ["Within 1.5 eV of the Fermi level the density of states, per eV and atom and averaged over about 0.1 eV, is highest (1.59) at −0.60 eV. It stays above half of that from −2.12 to +0.03 eV, which reaches beyond those 1.5 eV. Within 1.5 eV of the Fermi level it is lowest (0.42) at +0.30 eV.", "The remaining notes are on the crystal's structure and ground state.", "The magnetic order is undecided, since the lowest states are too close to rank with confidence. DFT often gives a metal weak moments that the real one lacks, so this one's may not be real."]}, "run_times": {"this_property": ["Our DFT code, r²SCAN single point with density of states (16 atoms, 196 k-points, 1,372-point k-mesh for the density of states, spin-polarised): 1.8 min on 16 vCPUs (AMD EPYC)."]}}